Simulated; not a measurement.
{"what": "One Ar atom of 25 eV hits Mo(110), with half a layer of O in threefold hollows (2×1), along the normal, as an ion from a plasma would", "aimed_at": "a point 0.1 Å from the highest atom, which is O", "series": "Other records change one of the energy, the projectile, the angle, the aim and the surface.", "method": "Born–Oppenheimer dynamics on r²SCAN forces from plane-wave PAW DFT in VASP, at a cutoff of 400 eV, with the PAW files Mo_sv_GW, O_GW_new and Ar_GW, the Γ point, Gaussian smearing of 0.2 eV and no dipole correction. Our script moved the atoms by velocity Verlet, with a varying time step. The slab was relaxed in r²SCAN, to forces of 0.03 eV/Å, and starts at rest, with no thermal or zero-point motion. The Ar arrives as a neutral atom with 25 eV far from the surface, and stands for an ion that has been neutralised on its way in. The atoms at the slab's back are on weak springs, with friction and a mass of at least 16 daltons, so that they take up the shock as a deep solid would. Atoms over 5.4 Å to the side of the first contact have a weaker friction, which takes up what would have spread sideways, unless the projectile has touched them or they're off their sites. Spin-polarised states are tried as atoms come loose, but only for H and for those with two or more unpaired electrons when free, and not always for fast ones, which can be taken out from 1 Å beyond a bond's length. If a trial's state is lower, and the atom or group that gains the moment is loose, that gets the difference back as motion, having been pulled back by too high a state. Otherwise the difference is lost. Whatever comes clear of the slab is taken out of the cell, and its energy is corrected for the rest of its way by calculating it and the slab apart. The run ends 60 fs after the last atom had 1 eV or was on its way out, or at a limit of time or steps. It goes on for up to 510 fs after the hardest collision while a halogen, or a projectile heavier than He, is driven in and most of the energy is potential, since it may then rebound. If a bond has changed, an atom other than H is over 2 Å from its place, or the slab has gained or lost an atom, it's then relaxed with its back held, which is a sudden quench.", "surface": "The slab was cut from the bulk crystal, with 4 atomic layers. The lowest 2 are held at the bulk's places. The pattern of O is borrowed from W(110). For this impact it was repeated sideways, to 1.62 times the area and thickened by 2.2 Å of its crystal. The cell is Mo₁₃₀O₁₃, over 182 Å², and 10.0 Å thick. Here only 26 atoms count as its back, and the rest are free.", "known_errors": "This is one trajectory, and no yield or mean. The first collision changes smoothly with the aim and the energy, but what leaves and what damage stays can change wholly with a shift of a few tenths of an Å, as a real surface's vibrations would bring. The surface is undamaged, where one under a plasma is soon disordered. The electrons stay in their ground state, so an ion's neutralisation energy and any heating of the electrons are left out. Along the part of its path that lies no more than 1 Å outside the slab, Lindhard and Scharff's formula puts the projectile's loss to them at 0.2 eV (under 1% of its energy), which is only a rough guide for so slow an atom. The usual cells' sizes and frictions were tested with the learned potential NEP89 and a ZBL repulsion, on 780 impacts of Ar at 25 to 75 eV on 13 surfaces, against cells of about 800 to 1,500 atoms, which for the amorphous ones were wider but no deeper. The projectile's fate was the same in 97%, and the energy that it kept differed by a mean 0.4% of the impact's. Where either cell lost an atom off its top, both lost as many in about 70%. The counts of broken bonds differed by 28% of their mean. This sort of impact hasn't been checked against measurements.", "depths": "Depths count down from the host's top, which is the highest atom of its own elements in the slab at rest, outside any loose molecule, and are negative above that. Bonds are judged by distance.", "first_atoms_near_the_line_of_flight_in_r²SCAN": [{"atom": "O", "depth_Å": -1.12, "off_the_line_by_Å": 0.1, "bonded_to": "3 Mo", "its_shortest_bond_Å": 2.03, "Bader_charge_e": -1.08}, {"atom": "Mo", "depth_Å": 0.0, "off_the_line_by_Å": 1.65, "bonded_to": "10 Mo and 2 O", "its_shortest_bond_Å": 2.04, "Bader_charge_e": 0.61}, {"atom": "Mo", "depth_Å": 0.0, "off_the_line_by_Å": 1.66, "bonded_to": "10 Mo and 2 O", "its_shortest_bond_Å": 2.04, "Bader_charge_e": 0.61}, {"atom": "Mo", "depth_Å": 0.08, "off_the_line_by_Å": 1.74, "bonded_to": "10 Mo and 1 O", "its_shortest_bond_Å": 2.03, "Bader_charge_e": 0.36}], "outcome_in_r²SCAN": "The Ar is reflected, and keeps 1.53 eV (6.1% of its energy). Nothing else leaves within 380 fs. Once relaxed, atoms of the slab that have moved by over 1 Å: 2 O (the deepest began 1.1 Å above the host's top). The furthest move is 2.54 Å. Bonds between its remaining atoms that are broken: 3 Mo–O. New ones: 3 Mo–O (2.06 to 2.13 Å).", "the_trajectory_in_r²SCAN": {"fs": 380, "steps": 165, "the_projectile's_greatest_depth_Å": -1.56, "its_closest_approaches_Å": {"Mo": 2.43, "O": 1.53}, "what_came_clear": [{"what": "Ar", "through": "the top", "clear_after_fs": 184, "kinetic_energy_far_away_eV": 1.53, "degrees_from_the_normal": 6, "turned_by_degrees": 174, "cost_of_the_rest_of_its_way_when_taken_out_eV": 0.02}], "greatest_kinetic_energy_of_one_of_the_slab's_atoms_eV": {"Mo": {"in_the_trajectory": 7.43, "from_a_head-on_collision_of_two_free_atoms": 20.75}, "O": {"in_the_trajectory": 14.13, "from_a_head-on_collision_of_two_free_atoms": 20.42}}, "where_the_energy_is_at_the_end_eV": {"the_motion_of_all_that_left": 1.53, "the_motion_of_all_that_stayed": 5.3, "potential_energy": 11.47, "taken_up_by_friction": 6.99, "lost_by_the_total's_error": -0.29}, "some_steps": {"columns": ["fs", "the projectile's depth, Å", "its kinetic energy, eV", "its nearest atom, Å", "the slab's kinetic energy, eV", "the potential energy, eV"], "rows": [[1.2, -4.44, 25.02, "O 3.32", 0.0, -0.01], [7.1, -3.79, 24.85, "O 2.67", 0.0, 0.12], [13.1, -3.14, 23.21, "O 2.05", 0.06, 1.69], [19.6, -2.5, 14.91, "O 1.58", 1.94, 8.13], [24.6, -2.15, 6.77, "O 1.56", 6.73, 11.5], [32.8, -1.84, 1.35, "O 2.19", 15.99, 7.61], [74.2, -1.9, 1.29, "O 2.84", 9.0, 14.86], [97.6, -2.52, 1.55, "O 3.12", 7.13, 16.36], [121.4, -3.17, 1.58, "O 3.47", 5.72, 17.44], [145.0, -3.82, 1.55, "O 3.82", 7.76, 14.91], [169.2, -4.47, 1.54, "O 3.45", 9.02, 13.09], [209.4, null, null, null, 13.6, 7.45], [376.6, null, null, null, 5.18, 11.67]]}}, "the_hardest_collision": {"about": "The step with the greatest force on the projectile, before anything had left. Its potential energy counts from the slab at rest and the projectile far away, and is a single point in each method on r²SCAN's structures. ", "fs": 24.6, "depth_Å": -2.15, "nearest_atom": "O", "distance_Å": 1.56, "r²SCAN_force_eV_per_Å": 24.7, "the_projectile's_kinetic_energy_eV": 6.77, "potential_energy_eV": {"r²SCAN": 11.5, "r²SCAN+rVV10": 11.29, "PBEsol": 10.69, "RPBE": 12.01}, "the_methods'_spread": "1.32 eV, which is 5% of the impact's energy"}, "afterwards": {"about": "The slab was relaxed in r²SCAN to forces of 0.05 eV/Å, which can leave a few tenths of an eV of strain. The lasting energy is that of this slab, and of each atom or group that was taken out, relaxed and at rest, over the untouched slab's and the free projectile's. The other methods' are single points on r²SCAN's structures. One k-point couples the damage to its periodic images, so each method's value includes +0.19 eV, by which a shifted 2×2 mesh changes r²SCAN's on the same structures.", "lasting_energy_eV (negative is downhill)": {"r²SCAN": 0.44, "r²SCAN+rVV10": 0.45, "PBEsol": 0.39, "RPBE": 0.38}, "methods_on_its_sign": "they agree", "starting_places_with_no_like_atom_within_1_Å": "2 O", "the_furthest_moves_of_over_1_Å": ["O from -0.10 -0.04 1.12 to -2.63 -0.03 1.16", "O from 0.81 -2.60 1.12 to 0.02 -1.99 1.10"]}, "starting_structure": {"about": "36 atoms at and beneath the first contact, relaxed in r²SCAN. All places are in Cartesian Å, with x and y from the aim, and z from the host's top. The line of flight crosses x = y = 0 at z = 1.11.", "cell": [[-9.076, 10.268, 0.0], [-6.353, -12.835, 0.0], [0.0, 0.0, 24.0]], "atoms": ["O -0.10 -0.04 1.12", "O 0.81 -2.60 1.12", "O -1.00 2.53 1.12", "O 4.44 2.53 1.12", "O -4.64 -2.60 1.12", "O 5.35 -0.03 1.12", "Mo 0.44 1.59 0.00", "Mo 1.35 -0.98 0.00", "Mo -0.47 4.16 0.00", "Mo 2.25 -3.55 0.00", "Mo -4.10 -0.98 0.00", "Mo -3.19 -3.55 0.00", "Mo -5.01 1.59 0.00", "Mo -1.51 -0.87 -0.08", "Mo -2.42 1.69 -0.08", "Mo 3.03 1.69 -0.08", "Mo -0.60 -3.44 -0.08", "Mo 3.94 -0.87 -0.08", "Mo 2.12 4.26 -0.08", "Mo -3.32 4.26 -0.08", "Mo -0.50 0.35 -2.22", "Mo 0.40 -2.22 -2.22", "Mo -1.41 2.91 -2.22", "Mo 4.94 0.35 -2.22", "Mo 1.31 -4.79 -2.22", "Mo 4.03 2.91 -2.22", "Mo 2.20 0.36 -2.27", "Mo 1.30 2.92 -2.27", "Mo -2.33 -2.21 -2.27", "Mo -3.24 0.36 -2.27", "Mo 3.11 -2.21 -2.27", "Mo -1.43 -4.78 -2.27", "Mo -1.40 -0.95 -4.49", "Mo -2.31 1.61 -4.49", "Mo 1.31 -0.93 -4.49", "Mo 0.41 1.63 -4.49"]}, "run_times": ["r²SCAN relaxation in VASP (143 atoms): 10,318 s on 32 vCPUs (AMD EPYC).", "single points of a free atom or molecule in VASP, in several spin states (r²SCAN) (1 atoms): 32 s on 16 vCPUs (AMD EPYC).", "a leg of a r²SCAN trajectory in VASP, 5 runs (144 atoms): 8,268 to 12,487 s each on 32 vCPUs (AMD EPYC).", "r²SCAN relaxation in VASP, after an impact (143 atoms): 6,897 s on 32 vCPUs (AMD EPYC).", "single points in VASP (r²SCAN, r²SCAN+rVV10, PBEsol, RPBE), 3 runs (143 to 144 atoms): 1,731 to 2,446 s each on 32 vCPUs (AMD EPYC, Intel Xeon).", "single points of a free atom or molecule in VASP, in several spin states (r²SCAN, r²SCAN+rVV10, PBEsol, RPBE) (1 atoms): 54 s on 16 vCPUs (AMD EPYC).", "single point in VASP (r²SCAN), 2 runs (143 atoms): 4,682 to 4,720 s each on 32 vCPUs (AMD EPYC).", "r²SCAN single point in VASP, with Bader's charges by critic2 (143 atoms): 1,373 s on 32 vCPUs (Intel Xeon)."]}